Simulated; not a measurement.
{"reaction": "Ru(EtCp)(dmpd) + F → Ru(CH3C(CH2)CHC(CH2)CH2)(EtCp) + HF", "what": "Abstraction in the gas: F takes H from C.", "abbreviations": {"dmpd": "2,4-dimethylpentadienyl, C7H11", "EtCp": "ethylcyclopentadienyl, C7H9"}, "about": "One reaction of two uncharged molecules in the gas. The first is a precursor for atomic layer or chemical vapour deposition, a fragment of one or the product of its earlier exchanges, and the other a co-reactant, etchant, by-product or radical that it may meet. Such reactions run where doses overlap, and are only analogues of those on a surface. The reaction was listed by rule, so the same pair may react faster in another way, and its molecules may never have been made. Each is taken as a monomer, though some, such as BH3 and many of Al's, dimerise. Formulas show which atoms are joined, and no multiple bonds.", "method": {"program": "PySCF 2.15.1, in Gaussian basis sets with density fitting. Elements beyond Kr have scalar-relativistic core potentials, and lighter ones no relativity.", "search": "The learned potential OrbMol-v2 searched each molecule's shapes, conformers and spins. It sought the path from random guesses with the bonds half made, and by drawing the free molecules together, and followed each saddle down on both sides. Isomers of one complex are taken to interconvert freely.", "structures": "The lowest few forms of each molecule and the lowest path's saddles were relaxed in ωB97X-D3(BJ), in def2-TZVP with def2-SVP on C and H. So were that path's intermediates, and the reactants' complex and the deepest one where the potential binds them by over 34 kJ/mol, in one whole spin. That functional also gave the harmonic vibrations (by finite differences), the dipoles, the Mayer bond orders and the Hirshfeld charges, whose free atoms are spherical, spin-restricted Hartree–Fock ones.", "energies": "Single points on those structures in def2-TZVPD, with no counterpoise correction. ωB97M-V is the main method, and each molecule has the spin that is lowest in it. Open shells are unrestricted, and so is a singlet saddle, pair's complex or molecule with a partly filled d shell, where ωB97X-D3(BJ) finds that lower. Those states were tested for stability only in that functional, from which the others start. The d⁰ molecules of Cr, Ru and Os were tested too, unless a doubt says otherwise, but are taken as open shells only where all four functionals prefer that by 8 kJ/mol or more, since exact exchange favours it. Other singlet molecules are restricted and untested. r²SCAN has no exact exchange, and usually puts barriers too low. Spin–orbit coupling is left out, but for the levels of free O, OH and halogen atoms, which are from separate first-order PBE0 runs in our DFT code.", "thermal_terms": "Ideal gases at 1 bar, of rigid rotors with unscaled harmonic vibrations, each in one conformer. The entropy of modes under about 100 cm⁻¹ is damped by Grimme's formula. All the methods share these terms.", "rates": "Transition-state theory from the free reactants over each saddle, with Eckart's tunnelling. That is in series with their meeting, as hard spheres 5 Å across, and with the products' parting, by detailed balance with such a meeting (or for a single product, with its falling apart at kT/h). They're forward rates, in the limit of high pressure, with any complex in a steady state. An error of 10 kJ/mol changes one eightfold at 300 °C. The shared entropies' error can be tenfold too, and isn't in the spread."}, "known_errors": ["Against measurements on small molecules, ωB97M-V missed three of our five marks. Its reaction enthalpies are off by 7 kJ/mol on average (8%) in 27 cases with no transition metal, which passed, and by 20 (24%) in 14 with one, which missed. Its 16 rates of abstraction are off threefold on average, which passed. Its 12 other rates are off twentyfold, and their changes between like cases by 106%, which missed. The worst are its only two of transition metals: Ti(NMe2)4 with NH3 is ten million times too slow, for no known reason, and Fe(CO)4 with H2, which changes spin, 20,000 times too fast. Its 20 activation energies are off by 7 kJ/mol (42%), which missed. In that order CCSD(T), which lacks that Ti case, is off by 6%, 16%, elevenfold, eightfold and 21%. Four more cases have no calculated rate. Nearly all the rates are of silanes and germanes, and none is of Mo, W, Ru, Rh or Ir, nor of an exchange between centres, a silylation, an addition to an oxo or a transfer of O.", "In 47 random cases with a rate, most of them small, a separate search from other random starts gave one over ten times higher in 1 (2%), by 300,000 times, and over ten times lower in 2.", "DFT refines only the potential's lowest saddle for a stage, unless that fails. "], "molecules": {"Ru(EtCp)(dmpd)": {"spin": "singlet", "reacting_bonds": ["C–H 1.10 Å, order 0.96"], "charges_e": ["Ru +0.34", "C -0.11"], "dipole_D": 1.03, "symmetry_number": 1}, "F": {"spin": "doublet", "dipole_D": 0.0, "symmetry_number": 1}, "Ru(CH3C(CH2)CHC(CH2)CH2)(EtCp)": {"spin": "doublet", "charges_e": ["Ru +0.41"], "dipole_D": 1.29, "symmetry_number": 1}, "HF": {"spin": "singlet", "reacting_bonds": ["F–H 0.93 Å, order 0.97"], "charges_e": ["F -0.22"], "dipole_D": 1.9, "symmetry_number": 1}}, "reaction_enthalpy_at_298_K_kJ_mol": {"ωB97M-V": -164.1, "PW6B95-D3(BJ)": -159.6, "PBE0-D3(BJ)": -162.1, "r²SCAN-D4": -175.3, "range": "15.7 kJ/mol, 9% of their mean size", "signs": "agree"}, "of_which_zero_point_kJ_mol": -12.1, "reaction_entropy_at_298_K_J_mol_K": 24.8, "ωB97M-V_reaction_free_energy_at_1_bar_kJ_mol": {"100 °C": -173.0, "200 °C": -175.0, "300 °C": -176.9, "400 °C": -178.8}, "paths": [{"whole_spin": "doublet", "tries": 224, "path": "The lowest found. A lower one may exist.", "stages": [{"saddle_between": "the reactants' complex and the products' complex, by descents on the potential, whose saddle is like this one", "imaginary_mode_cm-1": "954i", "enthalpy_over_the_free_reactants_at_298_K_kJ_mol": {"ωB97M-V": -123.7, "PW6B95-D3(BJ)": -125.9, "PBE0-D3(BJ)": -132.4, "r²SCAN-D4": -157.3, "range": "33.6 kJ/mol, 25% of their mean size", "signs": "agree"}, "of_which_zero_point_kJ_mol": -12.0, "entropy_at_298_K_J_mol_K": -128.6, "parting": ["C–H 1.31 Å, order 0.57"], "forming": ["F–H 1.24 Å, order 0.38"], "charge_on_the_first_reactants_atoms_e": 0.41, "spin_on_them": 1.0, "structure_Å": "Ru 0.00 0.00 0.00; C 0.16 -1.78 1.21; H 0.63 -2.68 0.82; H -0.84 -1.93 1.62; C 1.04 -0.79 1.74; C 2.52 -1.09 1.80; H 2.77 -1.48 2.80; H 3.13 -0.19 1.63; H 2.79 -1.85 1.06; C 0.62 0.54 2.07; H 1.43 1.21 2.36; C -0.66 1.20 1.94; C -1.69 0.50 1.21; H -2.50 1.14 0.84; H -2.03 -0.48 1.56; C -0.74 2.62 2.15; H -0.70 3.21 0.98; H 0.07 3.03 2.77; H -1.73 2.93 2.51; C 3.25 2.24 -0.18; H 2.95 1.87 0.81; H 3.84 3.16 -0.02; H 3.92 1.50 -0.64; C 2.03 2.54 -1.04; H 2.35 2.99 -1.99; H 1.36 3.28 -0.56; C 1.18 1.35 -1.39; C 1.59 -0.02 -1.54; H 2.59 -0.41 -1.37; C 0.45 -0.78 -1.97; H 0.45 -1.85 -2.20; C -0.66 0.12 -2.09; H -1.67 -0.15 -2.39; C -0.21 1.42 -1.72; H -0.79 2.33 -1.59; F -0.70 3.73 -0.14"}], "lowest_complexes_found": [{"what": "the reactants' complex", "enthalpy_over_the_free_reactants_at_298_K_kJ_mol": {"ωB97M-V": -234.3, "PW6B95-D3(BJ)": -233.9, "PBE0-D3(BJ)": -223.0, "r²SCAN-D4": -254.5, "range": "31.5 kJ/mol, 13% of their mean size", "signs": "agree"}, "entropy_at_298_K_J_mol_K": -113.1, "parting": ["C–H 1.10 Å, order 0.94"], "forming": ["F–H 2.24 Å, order 0.00"], "other_bonds_between_the_two": ["Ru–F 1.97 Å, order 0.62"], "charge_on_the_first_reactants_atoms_e": 0.34, "spin_on_them": 0.91}]}], "rates": {"°C": [100, 200, 300, 400], "log10_rate_constant_cm3_per_molecule_and_s": {"ωB97M-V": [-9.3, -9.2, -9.2, -9.2], "PW6B95-D3(BJ)": [-9.3, -9.2, -9.2, -9.2], "PBE0-D3(BJ)": [-9.3, -9.2, -9.2, -9.2], "r²SCAN-D4": [-9.3, -9.2, -9.2, -9.2], "range": [0.0, 0.0, 0.0, 0.0]}, "ωB97M-V_log10_chance_per_collision": [0.0, 0.0, 0.0, 0.0], "ωB97M-V_limited_at_300_°C_by": "the reactants' meeting, so this is only a ceiling, and the need to line up can make the real rate far lower", "ωB97M-V_tunnelling_factor_at_the_highest_saddle": [1.0, 1.0, 1.0, 1.0]}, "doubts": ["Some of these results are doubtful; see the notes after them."], "notes_on_the_results": {"doubts": ["Its highest saddle lies below the free reactants in electronic energy, where transition-state theory overstates the rate. No barrier was sought on the way into the complex before it."]}, "run_times": ["search over shapes, conformers and spins, with the learned potential OrbMol-v2, 2 runs (34 to 35 atoms): 270 to 311 s each on 16 vCPUs (AMD EPYC).", "ωB97X-D3(BJ) relaxations and vibrations, and single points in four functionals, in PySCF, 2 runs (34 to 35 atoms): 7,739 to 7,988 s each on 16 vCPUs (AMD EPYC).", "ωB97X-D3(BJ) relaxations and vibrations, and single points in four functionals, in PySCF, 2 runs (1 to 2 atoms): 7 to 10 s each on 4 vCPUs (AMD EPYC, Intel Xeon).", "search over shapes, conformers and spins, with the learned potential OrbMol-v2 (2 atoms): 12 s on 4 vCPUs (AMD EPYC).", "search for a reaction's path, with the learned potential OrbMol-v2, 2 runs (36 atoms): 1,831 to 2,669 s each on 16 vCPUs (AMD EPYC).", "ωB97X-D3(BJ) saddle search and vibrations, and single points in four functionals, in PySCF (36 atoms): 9,970 s on 16 vCPUs (AMD EPYC).", "ωB97X-D3(BJ) relaxation of a complex, its vibrations, and single points in four functionals, in PySCF (36 atoms): 14,201 s on 16 vCPUs (AMD EPYC)."]}